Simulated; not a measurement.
{"formula": "Fr2Cd2S3", "space_group": "C2/m", "property": "relaxed structure and formation energy", "method": {"name": "r²SCAN+rVV10", "program": "dft", "known_error": "On compounds with a large volume per atom in our tests, it missed measured formation enthalpies by 0.06 eV per atom and volumes by 1.7% on average."}, "notes": ["A learned potential took the relaxation's first steps, and DFT finished it. No distortion of lower symmetry was looked for, except any that an order of spins or orbitals brings, so the crystal may be unstable against one.", "The values with spin–orbit coupling rest on a further run, with no atom moved. All the others leave it out.", "The hull is built from a list of measured and predicted phases of these elements, in the same method. Most of those were relaxed by a learned potential and then loosely by DFT, which in a few left the potential's cell as it was.", "A label such as S1 counts that element's sites, in the structure's order.", "Our list of phases has no other structure of this formula, so none was compared.", "Nearly all the compounds of Fr from which the hull is built are copies of like elements' compounds, so a missing competing phase is likelier than usual.", "Francium has no stable isotope, so this crystal is radioactive.", "The gap in r²SCAN+rVV10 is typically 20 to 30% too narrow, by our tests."], "structure": {"cell": {"a": 14.15, "b": 4.277, "c": 8.884, "beta": 124.4}, "sites": [["Fr", "4i", 0.4307, 0, 0.6497], ["Cd", "4i", 0.1965, 0, 0.0753], ["S", "2a", 0, 0, 0], ["S", "4i", 0.1861, 0, 0.7662]], "relaxed_in": "r²SCAN+rVV10", "before_relaxation": {"source": "a guess, made by putting other elements into another crystal's structure, with its cell estimated from like compounds, by learned potentials and a fit to DFT's volumes", "space_group": "C2/m", "cell": {"a": 14.466, "b": 4.345, "c": 8.803, "beta": 123.89}, "sites": [["Fr", "4i", 0.4381, 0, 0.6558], ["Cd", "4i", 0.1947, 0, 0.0757], ["S", "2a", 0, 0, 0], ["S", "4i", 0.1888, 0, 0.7641]]}}, "values": {"formation_energy_eV_per_atom": -1.057, "energy_above_hull_meV_per_atom": 30, "band_gap_eV": 1.66, "gap_is_direct": true, "least_direct_gap_eV": 1.66, "density_g_per_cm3": 5.74, "volume_Å3_per_atom": 31.69, "magnetic_order": "none", "formation_energy_with_spin_orbit_eV_per_atom": -1.059, "band_gap_with_spin_orbit_eV": 1.64, "least_direct_gap_with_spin_orbit_eV": 1.64, "dimensions_of_bonding": 3, "is_polar": false, "nearest_neighbours_Å": {"Cd–S": 2.47, "Fr–S": 3.43}, "neighbours": {"Fr": "7 S at 3.43 to 4.13 Å, 1 Fr at 4.10 Å and 6 Cd at 4.12 to 4.39 Å [1 more S at 4.95 Å]", "Cd": "4 S (1 at 2.47, 2 at 2.58 and 1 at 2.67 Å) [CdS₄ tetrahedron, angles 102 to 115°]", "S1": "2 Cd at 2.47 Å (180° apart) and 4 Fr at 3.43 Å", "S2": "3 Cd (2 at 2.58 and 1 at 2.67 Å) and 5 Fr (2 at 3.75, 2 at 3.81 and 1 at 4.13 Å)"}, "shortest_distances_of_other_pairs_Å": {"Cd–Cd": 3.31}, "lowest_mixture_of_other_formulas": [{"formula": "Fr2Cd3S4", "space_group": "Ibam", "share_of_atoms": 0.643, "formation_energy_eV_per_atom": -1.044, "structure_is_by_analogy": true}, {"formula": "Fr2CdS2", "space_group": "Ibam", "share_of_atoms": 0.357, "formation_energy_eV_per_atom": -1.165, "structure_is_by_analogy": true}], "energy_above_that_mixture_meV_per_atom": 30}, "notes_on_the_results": {"notes": ["Through its 4 S, Cd shares edges with 2 Cd, and corners with 3 Cd (Cd–S–Cd 112 to 180°). That count leaves out Fr.", "The formation energy is relative to bcc Fr (a calculated form, as the solid has never been made), hcp Cd and orthorhombic S₈.", "The relaxed crystal is itself among the listed phases, one built by analogy with a form of Cs₂Cd₂S₃.", "No moments survive from a start with parallel spins.", "The band gap is direct, at Γ."]}, "run_times": {"relaxation_and_ground_state": ["The learned potential PET-MAD, first guess at the structure, which DFT may not use (7 atoms): 15 s on 4 vCPUs (AMD EPYC).", "r²SCAN+rVV10 single point, 3 runs (7 atoms): from 32 s (48 k-points, spin-polarised) to 67 s (200 k-points) on 4 vCPUs, summing to 2.3 min.", "r²SCAN+rVV10 relaxation (7 atoms, 48 k-points, 8 steps): 3.1 min on 4 vCPUs (Intel Xeon).", "r²SCAN+rVV10 single point with band energies (7 atoms, 48 k-points, bands at 87 k-points): 17 s on 16 vCPUs (Intel Xeon).", "r²SCAN+rVV10 single point with band energies (7 atoms, 48 k-points, bands at 5 k-points): 24 s on 4 vCPUs (Intel Xeon).", "r²SCAN+rVV10+SOC single point with band energies (7 atoms, 36 k-points, bands at 11 k-points): 30 s on 16 vCPUs (Intel Xeon).", "Together these used 37 vCPU-minutes."]}}